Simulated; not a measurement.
{"series": "Local modes of B_Si–v_N in β-Si₃N₄, by charge", "what_changes": "the charge", "about": "These values are gathered from the members' own records, and the series may have further members that aren't given here. A pair of members is compared in the methods that have both. The methods disagree on it if two put it in opposite orders, each by more than any stated margin, and it's otherwise too close to tell if one is within that margin. Signs are counted likewise. A percentage is null where the mean size is within the margin. Agreement between methods doesn't show that they're right.", "quantities": [{"quantity": "the harmonic wavenumber of the highest local vibrational mode of the defect's light atoms and their neighbours, in cm⁻¹", "methods_and_checks": ["Plane-wave PAW DFT in VASP, by finite displacements, in cells of 64 to 224 sites. Each method relaxes the defect itself, on one fixed lattice. A mode counts as local only outside the host's phonon bands, so a defect with none may still vibrate faster than one whose mode lies in a gap between them. Another method's value is for the mode that is highest in r²SCAN, though it may not be that method's own highest. It's r²SCAN's value times their ratio, which may be from a smaller cell or fewer k-points. A small v is a vacancy. For modes of heavier atoms, r²SCAN passed a check against 45 measured lines in semiconductors, with none in an oxide. It found no mode for one. Its harmonic values of the rest were 2.0% off on average and 9% at worst, and its changes between defects in one host were 8% off, with the right sign in 269 of the 270 that were over 3%. HSE06 was about 2% off, and PBEsol and RPBE 3 to 4% too low."], "members": [{"member": "0", "note": "In r²SCAN it lies 4% above the host's phonon bands, but so near them that the longest longitudinal optical waves, which the cell lacks, may reach it. The light atom with the largest share is B (50%), which is nearest to N at 1.47 Å and N at 1.50 Å.", "r²SCAN": 1171.0, "HSE06": 1189.0, "PBEsol": 1173.0, "RPBE": 1176.0}, {"member": "+2", "note": "In r²SCAN it lies 5% above the host's phonon bands, but so near them that the longest longitudinal optical waves, which the cell lacks, may reach it. The light atom with the largest share is B (47%), which is nearest to N at 1.47 Å and N at 1.50 Å.", "r²SCAN": 1172.0, "HSE06": 1190.0, "PBEsol": 1178.0, "RPBE": 1178.0}], "agreement": {"margin": 10.0, "all methods": {"on_each_member's_sign": {"agree": 2, "disagree": 0}, "on_each_pair's_order": {"agree": 0, "disagree": 0, "too_close_to_tell": 1}}, "HSE06 against r²SCAN": {"on_each_member's_sign": {"agree": 2, "disagree": 0}, "on_each_pair's_order": {"agree": 0, "disagree": 0, "too_close_to_tell": 1}, "mean_difference": 18.0, "mean_absolute_difference_as_percent_of_the_mean_size": 1.5, "mean_absolute_difference_in_changes_between_members_as_percent_of_their_mean_size": null}, "PBEsol against r²SCAN": {"on_each_member's_sign": {"agree": 2, "disagree": 0}, "on_each_pair's_order": {"agree": 0, "disagree": 0, "too_close_to_tell": 1}, "mean_difference": 4.0, "mean_absolute_difference_as_percent_of_the_mean_size": 0.3, "mean_absolute_difference_in_changes_between_members_as_percent_of_their_mean_size": null}, "RPBE against r²SCAN": {"on_each_member's_sign": {"agree": 2, "disagree": 0}, "on_each_pair's_order": {"agree": 0, "disagree": 0, "too_close_to_tell": 1}, "mean_difference": 5.5, "mean_absolute_difference_as_percent_of_the_mean_size": 0.5, "mean_absolute_difference_in_changes_between_members_as_percent_of_their_mean_size": null}}}]}